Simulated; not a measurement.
{"series": "Paramagnetic pairs with In on a site of Ga in wurtzite GaN, at the charge 0", "what_changes": "its partner (a small v is a vacancy)", "about": "These values are gathered from the members' own records, and the series may have further members that aren't given here. A pair of members is compared in the methods that have both. The methods disagree on it if two put it in opposite orders, each by more than any stated margin, and it's otherwise too close to tell if one is within that margin. Signs are counted likewise. A percentage is null where the mean size is within the margin. Agreement between methods doesn't show that they're right.", "quantities": [{"quantity": "the principal hyperfine coupling of ⁶⁹Ga, for the shell and along the axis where it's largest in HSE06, in MHz", "methods_and_checks": ["These are calculated by DFT in VASP, in HSE06, a dielectric-dependent PBE0, r²SCAN and PBEsol, all at HSE06's static structure, with no spin–orbit coupling. Even in the hybrids, a small isotropic part can be off by tens of per cent or more for that reason, as each record's tests on radicals show. Each cell has one k-point. For the same spin density a coupling goes as 1/S. Against measured couplings, HSE06's median error in size was 7% for nuclei other than transition-metal guests' own, which passed our check, and 39% for those, which missed it: d³ and d⁵ ions were too small, and the d⁷ and d⁸ ions of Co, Ni and Cu too large."], "members": [{"member": "Be_Ga, S = 1/2", "HSE06": -97.6, "DD-PBE0": -94.0, "r²SCAN": -97.8, "PBEsol": -74.4}, {"member": "Ca_Ga, S = 1/2", "HSE06": -99.0, "DD-PBE0": -94.5, "r²SCAN": -93.7, "PBEsol": -58.1}, {"member": "Cd_Ga, S = 1/2", "HSE06": -84.9, "DD-PBE0": -77.2, "r²SCAN": -71.3}, {"member": "F_i, S = 1/2", "note": "never the lowest charge", "HSE06": -110.0, "DD-PBE0": -105.0, "r²SCAN": -113.0, "PBEsol": -98.3}, {"member": "Fe_Ga, S = 5/2", "HSE06": 8.26, "DD-PBE0": 9.04, "r²SCAN": 9.44, "PBEsol": 12.4}, {"member": "Li_Ga, S = 1", "HSE06": -54.2, "DD-PBE0": -51.9, "r²SCAN": -53.1, "PBEsol": -37.1}, {"member": "Mg_Ga, S = 1/2", "note": "its one k-point may be rough; its spin is spread widely; perhaps not the lowest state", "HSE06": -45.0}, {"member": "Mn_Ga, S = 2", "HSE06": 20.5, "DD-PBE0": 21.5, "r²SCAN": 25.0, "PBEsol": 26.4}, {"member": "Zn_Ga, S = 1/2", "HSE06": -86.0, "DD-PBE0": -75.7, "r²SCAN": -65.8, "PBEsol": -40.5}, {"member": "v_Ga, S = 3/2", "note": "another state is close", "HSE06": -34.1, "DD-PBE0": -32.7, "r²SCAN": -34.8, "PBEsol": -29.7}, {"member": "v_N, S = 1/2", "HSE06": 1360.0, "DD-PBE0": 1331.0, "r²SCAN": 1379.0, "PBEsol": 1169.0}]}, {"quantity": "the principal hyperfine coupling of ¹⁴N, for the shell and along the axis where it's largest in HSE06, in MHz", "methods_and_checks": ["These are calculated by DFT in VASP, in HSE06, a dielectric-dependent PBE0, r²SCAN and PBEsol, all at HSE06's static structure, with no spin–orbit coupling. Even in the hybrids, a small isotropic part can be off by tens of per cent or more for that reason, as each record's tests on radicals show. Each cell has one k-point. For the same spin density a coupling goes as 1/S. Against measured couplings, HSE06's median error in size was 7% for nuclei other than transition-metal guests' own, which passed our check, and 39% for those, which missed it: d³ and d⁵ ions were too small, and the d⁷ and d⁸ ions of Co, Ni and Cu too large."], "members": [{"member": "Be_Ga, S = 1/2", "HSE06": 104.0, "DD-PBE0": 98.6, "r²SCAN": 120.0, "PBEsol": 68.0}, {"member": "Ca_Ga, S = 1/2", "HSE06": 101.0, "DD-PBE0": 93.5, "r²SCAN": 103.0, "PBEsol": 49.7}, {"member": "Cd_Ga, S = 1/2", "HSE06": 72.4, "DD-PBE0": 63.2, "r²SCAN": 61.1, "PBEsol": 33.3}, {"member": "F_i, S = 1/2", "note": "never the lowest charge", "HSE06": 113.0, "DD-PBE0": 109.0, "r²SCAN": 140.0, "PBEsol": 95.7}, {"member": "Fe_Ga, S = 5/2", "HSE06": 7.6, "DD-PBE0": 7.53, "r²SCAN": 9.03, "PBEsol": 7.05}, {"member": "Li_Ga, S = 1", "HSE06": 48.1, "DD-PBE0": 44.5, "r²SCAN": 52.3, "PBEsol": 28.6}, {"member": "Mg_Ga, S = 1/2", "note": "its one k-point may be rough; its spin is spread widely; perhaps not the lowest state. In PBEsol this coupling differs between the one k-point and a mesh by 24% of the larger.", "HSE06": 10.8}, {"member": "Mn_Ga, S = 2", "HSE06": 4.95, "DD-PBE0": 4.99, "r²SCAN": 6.23, "PBEsol": 4.69}, {"member": "Zn_Ga, S = 1/2", "HSE06": 64.4, "DD-PBE0": 54.3, "r²SCAN": 48.7, "PBEsol": 28.7}, {"member": "v_Ga, S = 3/2", "note": "another state is close", "HSE06": 36.9, "DD-PBE0": 34.9, "r²SCAN": 42.9, "PBEsol": 27.7}, {"member": "v_N, S = 1/2", "HSE06": 44.6, "DD-PBE0": 44.2, "r²SCAN": 46.6, "PBEsol": 41.3}]}]}